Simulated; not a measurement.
{"formula": "La3(TeO6)(BO3)", "space_group": "P6_3", "property": "infrared spectrum", "method": {"name": "r²SCAN, from the harmonic vibrations at Γ and the Born charges", "program": "dft", "known_error": "In our tests of r²SCAN on 200 measured infrared and Raman lines of 41 crystals, half of the frequencies were within 1.6% and nine in ten within 7%, soft ones worst, but no intensity was compared with a measurement."}, "notes": ["By symmetry, the optical modes are 14E2, seen in Raman spectra alone; 13A + 13E1, seen in both Raman and infrared spectra; and 14B, seen in neither.", "Only a few kinds of bond are examined in naming a mode's motion, so it may also stretch others.", "The lines are at their harmonic, transverse frequencies. Stability away from Γ wasn't calculated. Intensities are areas, averaged over directions and for a mole of the formula as it's written. A relative one has the largest as 100, and is null where symmetry forbids the line. Brackets give the direction of the field that is absorbed. Only the main shares of the kinetic energy are given.", "The values leave out spin–orbit coupling.", "The remaining notes are on the crystal's structure and ground state.", "The gap in r²SCAN is typically 20 to 30% too narrow, by our tests."], "structure": {"cell": {"a": 8.929, "c": 5.685}, "sites": [["La", "6c", 0.0729, 0.3523, 0], ["B", "2a", 0, 0, 0.334], ["Te", "2b", "1/3", "2/3", 0.4588], ["O", "6c", 0.0393, 0.1697, 0.3414], ["O", "6c", 0.1365, 0.605, 0.25], ["O", "6c", 0.2236, 0.7579, 0.6541]], "relaxed_in": "r²SCAN", "starting_structure": "a guess, made by putting other elements into another crystal's structure, and relaxing or resizing it with learned potentials"}, "values": {"infrared_active_lines": 26, "strongest_line_cm-1": 1302, "its_intensity_km_per_mol": 2309, "total_intensity_km_per_mol": 11536, "highest_polar_longitudinal_frequency_cm-1": 1336, "lines": [{"frequency_cm-1": 79, "symmetry": "B", "relative_intensity": null, "raman_active": false, "kinetic_energy": "O 62%, Te 26%"}, {"frequency_cm-1": 92, "symmetry": "A (∥ c)", "relative_intensity": 0, "raman_active": true, "kinetic_energy": "La 84%, O 15%"}, {"frequency_cm-1": 93, "symmetry": "E2", "relative_intensity": null, "raman_active": true, "kinetic_energy": "La 73%, O 20%"}, {"frequency_cm-1": 104, "symmetry": "E1 (⊥ c)", "relative_intensity": 0, "raman_active": true, "kinetic_energy": "La 68%, O 27%"}, {"frequency_cm-1": 104, "symmetry": "B", "relative_intensity": null, "raman_active": false, "kinetic_energy": "La 89%"}, {"frequency_cm-1": 118, "symmetry": "E2", "relative_intensity": null, "raman_active": true, "kinetic_energy": "La 71%, Te 20%"}, {"frequency_cm-1": 124, "symmetry": "E1 (⊥ c)", "relative_intensity": 1, "raman_active": true, "kinetic_energy": "La 95%"}, {"frequency_cm-1": 136, "symmetry": "E2", "relative_intensity": null, "raman_active": true, "kinetic_energy": "La 68%, O 22%"}, {"frequency_cm-1": 137, "symmetry": "B", "relative_intensity": null, "raman_active": false, "kinetic_energy": "La 72%"}, {"frequency_cm-1": 142, "symmetry": "A (∥ c)", "relative_intensity": 5, "raman_active": true, "kinetic_energy": "O 51%, La 24%, Te 23%"}, {"frequency_cm-1": 154, "symmetry": "E1 (⊥ c)", "relative_intensity": 23, "raman_active": true, "kinetic_energy": "La 42%, O 40%, Te 18%"}, {"frequency_cm-1": 161, "symmetry": "E2", "relative_intensity": null, "raman_active": true, "kinetic_energy": "La 51%, O 40%"}, {"frequency_cm-1": 161, "symmetry": "A (∥ c)", "relative_intensity": 17, "raman_active": true, "kinetic_energy": "La 51%, O 42%"}, {"frequency_cm-1": 189, "symmetry": "B", "relative_intensity": null, "raman_active": false, "kinetic_energy": "La 83%, O 16%"}, {"frequency_cm-1": 193, "symmetry": "A (∥ c)", "relative_intensity": 0, "raman_active": true, "kinetic_energy": "O 53%, La 43%"}, {"frequency_cm-1": 197, "symmetry": "E1 (⊥ c)", "relative_intensity": 30, "raman_active": true, "kinetic_energy": "O 69%, La 17%"}, {"frequency_cm-1": 199, "symmetry": "E2", "relative_intensity": null, "raman_active": true, "kinetic_energy": "O 58%, La 21%, Te 16%"}, {"frequency_cm-1": 220, "symmetry": "E1 (⊥ c)", "relative_intensity": 3, "raman_active": true, "kinetic_energy": "O 84%"}, {"frequency_cm-1": 225, "symmetry": "E2", "relative_intensity": null, "raman_active": true, "kinetic_energy": "O 73%", "motion": "stretches La–O"}, {"frequency_cm-1": 227, "symmetry": "A (∥ c)", "relative_intensity": 0, "raman_active": true, "kinetic_energy": "O 75%", "motion": "stretches La–O"}, {"frequency_cm-1": 237, "symmetry": "B", "relative_intensity": null, "raman_active": false, "kinetic_energy": "O 96%", "motion": "turns BO₃ groups"}, {"frequency_cm-1": 241, "symmetry": "B", "relative_intensity": null, "raman_active": false, "kinetic_energy": "O 56%, La 27%, Te 17%"}, {"frequency_cm-1": 244, "symmetry": "A (∥ c)", "relative_intensity": 8, "raman_active": true, "kinetic_energy": "O 78%", "motion": "stretches La–O"}, {"frequency_cm-1": 257, "symmetry": "A (∥ c)", "relative_intensity": 8, "raman_active": true, "kinetic_energy": "O 80%", "motion": "stretches La–O"}, {"frequency_cm-1": 267, "symmetry": "B", "relative_intensity": null, "raman_active": false, "kinetic_energy": "O 92%", "motion": "bends TeO₆ groups"}, {"frequency_cm-1": 271, "symmetry": "E1 (⊥ c)", "relative_intensity": 45, "raman_active": true, "kinetic_energy": "O 84%", "motion": "stretches La–O"}, {"frequency_cm-1": 297, "symmetry": "E2", "relative_intensity": null, "raman_active": true, "kinetic_energy": "O 94%", "motion": "bends TeO₆ groups"}, {"frequency_cm-1": 310, "symmetry": "E1 (⊥ c)", "relative_intensity": 0, "raman_active": true, "kinetic_energy": "O 90%", "motion": "bends TeO₆ groups"}, {"frequency_cm-1": 313, "symmetry": "B", "relative_intensity": null, "raman_active": false, "kinetic_energy": "O 80%, B 18%", "motion": "shifts BO₃ groups"}, {"frequency_cm-1": 326, "symmetry": "E2", "relative_intensity": null, "raman_active": true, "kinetic_energy": "O 95%", "motion": "turns BO₃ groups"}, {"frequency_cm-1": 384, "symmetry": "E1 (⊥ c)", "relative_intensity": 57, "raman_active": true, "kinetic_energy": "O 81%, Te 18%", "motion": "bends TeO₆ groups"}, {"frequency_cm-1": 396, "symmetry": "A (∥ c)", "relative_intensity": 56, "raman_active": true, "kinetic_energy": "O 74%, Te 25%", "motion": "bends TeO₆ groups"}, {"frequency_cm-1": 407, "symmetry": "E2", "relative_intensity": null, "raman_active": true, "kinetic_energy": "O 95%", "motion": "bends TeO₆ groups"}, {"frequency_cm-1": 407, "symmetry": "B", "relative_intensity": null, "raman_active": false, "kinetic_energy": "O 73%, Te 25%", "motion": "bends TeO₆ groups"}, {"frequency_cm-1": 470, "symmetry": "A (∥ c)", "relative_intensity": 0, "raman_active": true, "kinetic_energy": "O 99%", "motion": "bends TeO₆ groups"}, {"frequency_cm-1": 472, "symmetry": "E2", "relative_intensity": null, "raman_active": true, "kinetic_energy": "O 88%", "motion": "bends TeO₆ groups"}, {"frequency_cm-1": 481, "symmetry": "E1 (⊥ c)", "relative_intensity": 39, "raman_active": true, "kinetic_energy": "O 91%", "motion": "bends TeO₆ groups"}, {"frequency_cm-1": 522, "symmetry": "B", "relative_intensity": null, "raman_active": false, "kinetic_energy": "O 98%", "motion": "bends TeO₆ groups"}, {"frequency_cm-1": 548, "symmetry": "E2", "relative_intensity": null, "raman_active": true, "kinetic_energy": "O 96%", "motion": "stretches Te–O antisymmetrically"}, {"frequency_cm-1": 550, "symmetry": "E1 (⊥ c)", "relative_intensity": 3, "raman_active": true, "kinetic_energy": "O 99%", "motion": "stretches Te–O antisymmetrically"}, {"frequency_cm-1": 594, "symmetry": "A (∥ c)", "relative_intensity": 22, "raman_active": true, "kinetic_energy": "O 93%", "motion": "stretches Te–O antisymmetrically"}, {"frequency_cm-1": 594, "symmetry": "E2", "relative_intensity": null, "raman_active": true, "kinetic_energy": "O 93%", "motion": "bends BO₃ groups"}, {"frequency_cm-1": 600, "symmetry": "E1 (⊥ c)", "relative_intensity": 7, "raman_active": true, "kinetic_energy": "O 93%", "motion": "bends BO₃ groups"}, {"frequency_cm-1": 600, "symmetry": "B", "relative_intensity": null, "raman_active": false, "kinetic_energy": "O 91%", "motion": "stretches Te–O antisymmetrically"}, {"frequency_cm-1": 660, "symmetry": "E2", "relative_intensity": null, "raman_active": true, "kinetic_energy": "O 90%", "motion": "stretches Te–O antisymmetrically"}, {"frequency_cm-1": 663, "symmetry": "E1 (⊥ c)", "relative_intensity": 47, "raman_active": true, "kinetic_energy": "O 93%", "motion": "stretches Te–O antisymmetrically"}, {"frequency_cm-1": 686, "symmetry": "A (∥ c)", "relative_intensity": 11, "raman_active": true, "kinetic_energy": "B 80%, O 20%", "motion": "bends BO₃ groups"}, {"frequency_cm-1": 718, "symmetry": "B", "relative_intensity": null, "raman_active": false, "kinetic_energy": "O 98%", "motion": "stretches Te–O"}, {"frequency_cm-1": 719, "symmetry": "A (∥ c)", "relative_intensity": 11, "raman_active": true, "kinetic_energy": "O 98%", "motion": "stretches Te–O"}, {"frequency_cm-1": 773, "symmetry": "B", "relative_intensity": null, "raman_active": false, "kinetic_energy": "B 79%, O 21%", "motion": "bends BO₃ groups"}, {"frequency_cm-1": 927, "symmetry": "B", "relative_intensity": null, "raman_active": false, "kinetic_energy": "O 100%", "motion": "stretches B–O symmetrically"}, {"frequency_cm-1": 936, "symmetry": "A (∥ c)", "relative_intensity": 1, "raman_active": true, "kinetic_energy": "O 100%", "motion": "stretches B–O symmetrically"}, {"frequency_cm-1": 1253, "symmetry": "E2", "relative_intensity": null, "raman_active": true, "kinetic_energy": "B 73%, O 26%", "motion": "stretches B–O antisymmetrically"}, {"frequency_cm-1": 1302, "symmetry": "E1 (⊥ c)", "relative_intensity": 100, "raman_active": true, "kinetic_energy": "B 75%, O 25%", "motion": "stretches B–O antisymmetrically"}]}, "ground_state": {"method": "r²SCAN", "program": "dft", "energy_above_hull_meV_per_atom": 0, "magnetic_order": "none"}, "notes_on_the_results": {"notes": ["The Born charges, as means over directions and each element's atoms, are 4.15 for La, 2.08 for B, 5.12 for Te and −2.18 for O. A line's dipole needn't follow from the mean Born charges, since their principal values run from 0.76 to 2.74 for B and from −3.19 to −1.25 for O."]}, "run_times": {"this_property": ["r²SCAN DFPT Γ-point phonons, permittivity and Born charges with their ground state (28 atoms, 36 k-points, further k-points of its own for the field's response): 86 s on 16 vCPUs (AMD EPYC)."]}}